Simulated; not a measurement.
{"formula": "Na5Os3O12", "space_group": "P31m", "property": "plasma frequency and Fermi velocity", "method": {"name": "r²SCAN", "program": "The DFT code and BoltzTraP2 26.3.1", "known_error": "In our tests on 28 metals, its plasma frequencies missed the measured ones by 13% in the median and were mostly too high, most of all in the magnets Fe and FeSn, at 1.7 and 2.6 times the measured."}, "notes": ["BoltzTraP2 interpolated the bands from 322 irreducible k-points. The sums over the Fermi surface are at 300 K, without spin–orbit coupling. The plasma frequency is Drude's, unscreened. All electrons are taken to have one mean free path λ, which isn't calculated. Correlations that make electrons heavier are left out.", "These are the figures of the magnetic order that is given, and can change much with that order.", "The remaining notes are on the crystal's structure and ground state.", "Without a U, r²SCAN can turn an insulating oxide or halide with moments into a metal.", "r²SCAN can give a metal moments that are too large, or that the real one lacks, and can choose the wrong order."], "caution": "Some of these results are doubtful; see the notes after them.", "structure": {"cell": {"a": 9.439, "c": 3.187}, "sites": [["Na", "2b", "1/3", "2/3", 0], ["Na", "3c", 0.285, 0, 0.0043], ["Os", "3c", 0.6631, 0, 0.5763], ["O", "3c", 0.5331, 0, 0.0268], ["O", "3c", 0.7934, 0, 0.0275], ["O", "6d", 0.2142, 0.7749, 0.485]], "relaxed_in": "r²SCAN", "starting_structure": "a guess, made by putting other elements into another crystal's structure, and relaxing or resizing it with learned potentials"}, "values": {"plasma_frequency_eV": 1.65, "rms_fermi_velocity_1e5_m_per_s": 2.66, "resistivity_times_mean_free_path_1e-16_ohm_m2": 50.0, "lowest_plasma_frequency_eV": 0.16, "highest_plasma_frequency_eV": 2.84, "resistivity_times_mean_free_path_along_best_axis_1e-16_ohm_m2": 16.8, "resistivity_times_mean_free_path_along_worst_axis_1e-16_ohm_m2": null, "spin_polarisation_of_current_percent": -100}, "ground_state": {"method": "r²SCAN", "program": "dft", "energy_above_hull_meV_per_atom": 16, "magnetic_order": "ferromagnetic", "kind_of_order_is_decided_in_this_method": false}, "notes_on_the_results": {"notes": ["The plasma frequency is 0.16 eV in the ab plane and 2.84 along c, with a root mean square of 1.65.", "The resistivity times λ is 3700 × 10⁻¹⁶ Ω m² in the ab plane and 16.8 along c, with a harmonic mean of 50.0. A product of over 999 isn't given as a value, since it is only rough, and the k-mesh's noise can make it far too low.", "The mean plasma frequency is 0.01 eV for the majority spin and 1.65 eV for the minority spin, which add in squares. In these sums the two spins have 0.00 and 0.18 states per eV and atom. With one relaxation time, the current's spin polarisation is 100%, in favour of the minority spin.", "A plasma frequency under 0.2 eV may be mostly the k-mesh's noise.", "Its free electrons move almost only along one direction. Such a metal often opens a gap by a Peierls distortion, which needs a larger cell or less symmetry than the relaxation allows.", "The remaining notes are on the crystal's structure and ground state.", "The magnetic order is undecided, since a rougher run with opposed spins, which are slight within the atomic spheres, ended near or below parallel spins and wasn't followed up."]}, "run_times": {"this_property": ["r²SCAN single point with band energies, 5 runs (20 atoms, 432 k-points, spin-polarised): from 33 s (bands at 128 k-points) to 3.0 min (bands at 320 k-points) on 16 vCPUs, summing to 8.1 min.", "BoltzTraP2, band interpolation and Boltzmann transport, 3 runs (20 atoms, 6 bands): from 3 s (54 irreducible k-points) to 3 s (322 irreducible k-points) on 4 vCPUs (AMD EPYC), summing to 9 s.", "Together these used 2.2 vCPU-hours."]}}